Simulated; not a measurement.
{"series": "Core-level shifts of the host's atoms around a guest on a site of Al next to C on a site of N in wurtzite AlN", "what_changes": "the guest and the charge, and with them at times the shape or the kind of site", "about": "These values are gathered from the members' own records, and the series may have further members that aren't given here. A pair of members is compared in the methods that have both. The methods disagree on it if two put it in opposite orders, each by more than any stated margin, and it's otherwise too close to tell if one is within that margin. Signs are counted likewise. A percentage is null where the mean size is within the margin. Agreement between methods doesn't show that they're right.", "quantities": [{"quantity": "the Al 2p shift of the defect's own Al, or else of the one whose bonds it changes most, or if our count of bonds finds none, of the one within 5.5 Å that has the largest initial-state shift, against its own site in the perfect crystal (or, if it's on none, the mean of the sites), in eV", "methods_and_checks": ["Each is a ΔSCF shift in VASP, with a whole core hole, on r²SCAN's structure in a cell of 160 sites, and is positive for a higher binding energy. A small v is a vacancy. This method missed its lab check: r²SCAN's shifts of hosts' atoms were a mean 56% off those measured for the same bonds at surfaces, at interfaces and in films, mostly too large at charged defects and too small at neutral ones, and its shifts of guests were 89% off. That of Si–H in silicon had the wrong sign, and no metal's line was checked. In our tests on a few gas molecules, the frozen core of this PAW file for Al put two Al 2p shifts a mean 0.15 eV (12%) off all-electron ΔSCF's in PySCF."], "members": [{"member": "B_Al–C_N(-1)", "note": "The Al is on or near a site of its own, 1.9 Å from the nearest part of the defect, and has 3 N at 1.90 to 1.93 Å and 1 C at 1.94 Å.", "r²SCAN": -1.18, "HSE06": -1.18, "PBEsol": -1.11}, {"member": "Be_Al–C_N(0)", "note": "The Al is on or near a site of its own, 1.9 Å from the nearest part of the defect, and has 3 N at 1.87 to 1.92 Å and 1 C at 1.93 Å.", "r²SCAN": -0.47, "HSE06": -0.38, "PBEsol": -0.5}], "agreement": {"margin": 0.1, "all methods": {"on_each_member's_sign": {"agree": 2, "disagree": 0}, "on_each_pair's_order": {"agree": 1, "disagree": 0}}, "HSE06 against r²SCAN": {"on_each_member's_sign": {"agree": 2, "disagree": 0}, "on_each_pair's_order": {"agree": 1, "disagree": 0}, "mean_difference": 0.045, "mean_absolute_difference_as_percent_of_the_mean_size": 5.5, "mean_absolute_difference_in_changes_between_members_as_percent_of_their_mean_size": 12.7}, "PBEsol against r²SCAN": {"on_each_member's_sign": {"agree": 2, "disagree": 0}, "on_each_pair's_order": {"agree": 1, "disagree": 0}, "mean_difference": 0.02, "mean_absolute_difference_as_percent_of_the_mean_size": 6.1, "mean_absolute_difference_in_changes_between_members_as_percent_of_their_mean_size": 14.1}}}]}